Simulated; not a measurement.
{"reaction": "Si(CH3)3(OCH3) + Si(NH2)(OSiH3)3 → Si(CH3)3(NHSi(OSiH3)3) + CH3OH", "site": "Si(NH2)(OSiH3)3 stands for an amino group on oxide. The surface is silicon oxynitride.", "what": "Exchange. It breaks Si–O and H–N, and makes Si–N and H–O.", "about": "In area-selective deposition, unwanted growth often starts at a few sites or flaws of the surface that should stay bare. This is one first reaction at such a site, of a precursor, a fragment of one, an inhibitor, a co-reactant or a by-product. The second reactant is a small molecule that stands for one site of a surface, and its other groups only cap the bonds that would go on into the solid. It's free in the gas, so it lacks the solid's stiffness, crowding and neighbouring sites, and a cap that bends round and binds can set a value or a trend. Each molecule is taken as a monomer, though some dimerise, as many of Al's do. The entropies and rates are those of two free molecules, so they don't give a chance of sticking to a surface. The reaction was listed by rule, so the same pair may react faster in another way, and its molecules may never have been made. A complex may be held by a cap, and needn't be the lowest. Formulas show which atoms were joined at the start, and no multiple bonds.", "method": {"program": "PySCF 2.15.1, in Gaussian basis sets with density fitting. Elements beyond Kr have scalar-relativistic core potentials, and lighter ones no relativity.", "search": "The learned potential OrbMol-v2 searched each molecule's shapes, conformers and spins. It sought the path from random guesses with the bonds half made, and by drawing the free molecules together, and followed each saddle down on both sides. Isomers of one complex are taken to interconvert freely.", "structures": "The lowest few forms of each molecule and the lowest path's saddles were relaxed in ωB97X-D3(BJ), in def2-TZVP with def2-SVP on C and H. So were that path's intermediates, and the reactants' complex and the deepest one where the potential binds them by over 34 kJ/mol, in one whole spin. That functional also gave the harmonic vibrations (by finite differences), the dipoles, the Mayer bond orders and the Hirshfeld charges, whose free atoms are spherical, spin-restricted Hartree–Fock ones.", "energies": "Single points on those structures in def2-TZVPD, with no counterpoise correction. ωB97M-V is the main method, and each molecule has the spin that is lowest in it. Open shells are unrestricted, and so is a singlet saddle, pair's complex or molecule with a partly filled d shell, where ωB97X-D3(BJ) finds that lower. Those states were tested for stability only in that functional, from which the others start. The d⁰ molecules of Cr, Ru and Os were tested too, unless a doubt says otherwise, but are taken as open shells only where all four functionals prefer that by 8 kJ/mol or more, since exact exchange favours it. Other singlet molecules are restricted and untested. r²SCAN has no exact exchange, and usually puts barriers too low. Spin–orbit coupling is left out, but for the levels of free O, OH and halogen atoms, which are from separate first-order PBE0 runs in our DFT code.", "thermal_terms": "Ideal gases at 1 bar, of rigid rotors with unscaled harmonic vibrations, each in one conformer. The entropy of modes under about 100 cm⁻¹ is damped by Grimme's formula. All the methods share these terms.", "rates": "Transition-state theory from the free reactants over each saddle, with Eckart's tunnelling. That is in series with their meeting, as hard spheres 5 Å across, and with the products' parting, by detailed balance with such a meeting (or for a single product, with its falling apart at kT/h). They're forward rates, in the limit of high pressure, with any complex in a steady state. An error of 10 kJ/mol changes one eightfold at 300 °C. The shared entropies' error can be tenfold too, and isn't in the spread."}, "known_errors": ["Against measurements on small molecules, ωB97M-V missed three of our five marks. Its reaction enthalpies are off by 7 kJ/mol on average (8%) in 27 cases with no transition metal, which passed, and by 20 (24%) in 14 with one, which missed. Its 16 rates of abstraction are off threefold on average, which passed. Its 12 other rates are off twentyfold, and their changes between like cases by 106%, which missed. The worst are its only two of transition metals: Ti(NMe2)4 with NH3 is ten million times too slow, for no known reason, and Fe(CO)4 with H2, which changes spin, 20,000 times too fast. Its 20 activation energies are off by 7 kJ/mol (42%), which missed. In that order CCSD(T), which lacks that Ti case, is off by 6%, 16%, elevenfold, eightfold and 21%. Four more cases have no calculated rate. Nearly all the rates are of silanes and germanes, and none is of Mo, W, Ru, Rh or Ir, nor of an exchange between centres, a silylation, an addition to an oxo or a transfer of O.", "In 47 random cases with a rate, most of them small, a separate search from other random starts gave one over ten times higher in 1 (2%), by 300,000 times, and over ten times lower in 2.", "DFT refines only the potential's lowest saddle for a stage, unless that fails. ", "No site's model was checked against a measurement on a surface. So a small difference between two sites may be chance."], "molecules": {"Si(CH3)3(OCH3)": {"spin": "singlet", "reacting_bonds": ["Si–O 1.66 Å, order 1.12"], "charges_e": ["Si +0.43"], "dipole_D": 1.14, "symmetry_number": 1}, "Si(NH2)(OSiH3)3": {"spin": "singlet", "reacting_bonds": ["H–N 1.01 Å, order 0.93"], "dipole_D": 1.16, "symmetry_number": 1}, "Si(CH3)3(NHSi(OSiH3)3)": {"spin": "singlet", "reacting_bonds": ["Si–N 1.75 Å, order 1.01"], "charges_e": ["Si +0.43"], "dipole_D": 1.21, "symmetry_number": 1}, "CH3OH": {"spin": "singlet", "reacting_bonds": ["H–O 0.96 Å, order 0.98"], "dipole_D": 1.78, "symmetry_number": 1}}, "reaction_enthalpy_at_298_K_kJ_mol": {"ωB97M-V": 29.0, "PW6B95-D3(BJ)": 26.5, "PBE0-D3(BJ)": 23.5, "r²SCAN-D4": 31.6, "range": "8.1 kJ/mol, 29% of their mean size", "signs": "agree"}, "of_which_zero_point_kJ_mol": 0.5, "reaction_entropy_at_298_K_J_mol_K": -33.6, "ωB97M-V_reaction_free_energy_at_1_bar_kJ_mol": {"100 °C": 41.9, "200 °C": 45.8, "300 °C": 49.7, "400 °C": 53.8}, "paths": [{"whole_spin": "singlet", "tries": 200, "path": "The lowest found. A lower one may exist.", "stages": [{"saddle_between": "the reactants' complex and the products' complex, by descents on the potential, whose saddle is like this one", "imaginary_mode_cm-1": "142i", "enthalpy_over_the_free_reactants_at_298_K_kJ_mol": {"ωB97M-V": 130.6, "PW6B95-D3(BJ)": 126.3, "PBE0-D3(BJ)": 128.7, "r²SCAN-D4": 133.5, "range": "7.2 kJ/mol, 6% of their mean size", "signs": "agree"}, "of_which_zero_point_kJ_mol": 16.6, "entropy_at_298_K_J_mol_K": -252.4, "parting": ["Si–O 2.31 Å, order 0.29", "H–N 1.02 Å, order 0.85"], "forming": ["Si–N 1.90 Å, order 0.77", "H–O 2.04 Å, order 0.05"], "other_bonds_between_the_two": ["O–Si 2.03 Å, order 0.47"], "charge_on_the_first_reactants_atoms_e": -0.03, "structure_Å": "C 0.00 0.00 0.00; H -0.33 0.56 0.90; H -0.84 -0.65 -0.30; H 0.15 0.72 -0.82; O 1.16 -0.75 0.25; Si 2.97 0.38 1.11; C 4.74 0.88 1.61; H 4.70 1.71 2.32; H 5.29 0.06 2.10; H 5.35 1.22 0.75; C 2.36 1.91 0.21; H 1.38 2.24 0.59; H 3.08 2.73 0.34; H 2.24 1.73 -0.87; C 2.23 -0.11 2.74; H 2.66 0.52 3.54; H 2.47 -1.16 2.99; H 1.14 -0.02 2.74; N 3.58 -0.90 -0.15; H 4.48 -0.61 -0.54; H 2.85 -0.88 -0.87; Si 3.62 -2.59 0.47; O 2.21 -2.90 1.10; Si 0.55 -2.61 0.82; H 0.03 -2.67 -0.57; H -0.24 -1.88 1.85; H 0.18 -4.02 1.24; O 4.82 -2.60 1.54; Si 5.09 -2.98 3.12; H 5.90 -4.22 3.19; H 3.80 -3.18 3.82; H 5.84 -1.86 3.74; O 3.99 -3.49 -0.82; Si 3.32 -4.87 -1.45; H 3.53 -6.00 -0.51; H 1.88 -4.66 -1.69; H 4.02 -5.14 -2.73"}], "lowest_complexes_found": [{"what": "the reactants' complex", "enthalpy_over_the_free_reactants_at_298_K_kJ_mol": {"ωB97M-V": -30.8, "PW6B95-D3(BJ)": -32.7, "PBE0-D3(BJ)": -31.1, "r²SCAN-D4": -29.3, "range": "3.4 kJ/mol, 11% of their mean size", "signs": "agree"}, "entropy_at_298_K_J_mol_K": -199.6, "parting": ["Si–O 1.67 Å, order 1.00", "H–N 1.01 Å, order 0.92"], "forming": ["Si–N 4.13 Å, order 0.00", "H–O 2.05 Å, order 0.04"], "charge_on_the_first_reactants_atoms_e": 0.1}]}], "rates": {"°C": [100, 200, 300, 400], "log10_rate_constant_cm3_per_molecule_and_s": {"ωB97M-V": [-37.8, -33.8, -31.1, -29.2], "PW6B95-D3(BJ)": [-37.2, -33.3, -30.7, -28.8], "PBE0-D3(BJ)": [-37.6, -33.6, -30.9, -29.0], "r²SCAN-D4": [-38.2, -34.1, -31.3, -29.4], "range": [1.0, 0.8, 0.6, 0.6]}, "ωB97M-V_log10_chance_per_collision": [-28.3, -24.3, -21.6, -19.7], "ωB97M-V_limited_at_300_°C_by": "a saddle", "ωB97M-V_tunnelling_factor_at_the_highest_saddle": [1.0, 1.0, 1.0, 1.0]}, "doubts": ["Some of these results are doubtful; see the notes after them."], "notes_on_the_results": {"doubts": ["The highest saddle is also held by another of the model's groups (O–Si 2.03 Å, order 0.47). Unless that is a neighbouring group of the site itself, a surface may not offer it, so the saddle may lie too low."]}, "run_times": ["search over shapes, conformers and spins, with the learned potential OrbMol-v2, 3 runs (6 to 19 atoms): 12 to 65 s each on 4 vCPUs (AMD EPYC, Intel Xeon).", "ωB97X-D3(BJ) relaxations and vibrations, and single points in four functionals, in PySCF (18 atoms): 464 s on 8 vCPUs (AMD EPYC).", "ωB97X-D3(BJ) relaxations and vibrations, and single points in four functionals, in PySCF (19 atoms): 1,183 s on 16 vCPUs (AMD EPYC).", "search over shapes, conformers and spins, with the learned potential OrbMol-v2 (31 atoms): 125 s on 16 vCPUs (Intel Xeon).", "ωB97X-D3(BJ) relaxations and vibrations, and single points in four functionals, in PySCF (31 atoms): 2,613 s on 32 vCPUs (AMD EPYC).", "ωB97X-D3(BJ) relaxations and vibrations, and single points in four functionals, in PySCF (6 atoms): 31 s on 4 vCPUs (AMD EPYC).", "search for a reaction's path, with the learned potential OrbMol-v2, 2 runs (37 atoms): 2,074 to 2,544 s each on 16 vCPUs (AMD EPYC).", "ωB97X-D3(BJ) saddle search and vibrations, and single points in four functionals, in PySCF (37 atoms): 4,825 s on 32 vCPUs (Intel Xeon).", "ωB97X-D3(BJ) relaxation of a complex, its vibrations, and single points in four functionals, in PySCF (37 atoms): 7,642 s on 32 vCPUs (Intel Xeon)."]}